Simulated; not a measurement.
{"formula": "La2NiGa7", "space_group": "I4_1md", "property": "orbital make-up of the electronic states", "method": {"name": "r²SCAN, with Löwdin's projections of the states", "program": "our DFT code", "known_error": "In our tests on 61 crystals, our DFT code and VASP agreed within 0.05 eV on a centre and 1 point on a share nine times in ten, but another choice of orbitals often changes a share by 10 to 60% of itself, and typically moves a centre by 0.1 eV, or by 0.3 for an early metal's d and 0.7 for a metal's p."}, "notes": ["Our DFT code projects the states on free atoms' orbitals, made orthogonal by Löwdin's method, and our own script averages over energy, so counts and shares are approximate.", "A shell's centre is the mean energy of the middle 80% of its filled states, over all its element's atoms, and its marks are the means around their 10% and 90% points. Its count includes its share of the bonds, so a formally empty shell has one too.", "Energies are from the Fermi level, and states are counted down to −12 eV, or −17 for La 5d, Ga 4s and Ga 4p. A shell may have gaps between its marks, so its centre is a mean and needn't be a level. Weight in a distant band can pull a mark far out, and the centre too.", "Densities of states are of both spins, and are converged to about 5%, except beside narrow peaks and in dips. Those at the Fermi level are averaged over about 0.1 eV, so beside a steep edge they take in its tail.", "The rest of the states lies in shells that aren't named, such as most elements' outer s, or in no orbital, as between the atoms. Most metals' empty p shells aren't projected on, so their neighbours' counts and shares take in part of that weight.", "The d shell of La is wide enough to take in part of the neighbours' states, so its weight in the filled states and at the Fermi level can be too high.", "The f shell of La is empty in the free atom, so its count is mixed in from other states, and its weight in the filled states and at the Fermi level depends much on the projection."], "caution": "The crystal's structure or ground state is in some doubt; see the notes after the results.", "values": {"filled_shells": {"La 5d": {"electrons_per_atom": 2.2, "centre_eV": -2.63, "lower_mark_eV": -7.3, "upper_mark_eV": -0.6}, "La 4f": {"electrons_per_atom": 0.2, "centre_eV": -1.66, "lower_mark_eV": -4.9, "upper_mark_eV": -0.2}, "Ni 3d": {"electrons_per_atom": 8.9, "centre_eV": -2.05, "lower_mark_eV": -3.1, "upper_mark_eV": -1.1}, "Ga 4s": {"electrons_per_atom": 1.0, "centre_eV": -6.66, "lower_mark_eV": -9.8, "upper_mark_eV": -2.6}, "Ga 4p": {"electrons_per_atom": 2.1, "centre_eV": -3.41, "lower_mark_eV": -8.1, "upper_mark_eV": -0.9}}, "states_at_the_fermi_level_per_eV_per_atom": 0.25, "mean_states_per_eV_per_atom_in_ranges_from_the_fermi_level": {"−1.5 to 0 eV": 0.45, "−0.3 to 0 eV": 0.28, "0 to 0.3 eV": 0.28, "0 to 1.5 eV": 0.43}, "shares_at_the_fermi_level_percent": {"Ga 4p": 41, "La 5d": 24, "Ni 3d": 14, "Ga 4s": 11, "La 4f": 6, "the rest": 4}, "states_at_the_fermi_level_per_eV_per_atom_of_its_element": {"La 5d": 0.29, "La 4f": 0.079, "Ni 3d": 0.36, "Ga 4s": 0.039, "Ga 4p": 0.14}}, "structure": {"cell": {"a": 6.143, "c": 20.609}, "sites": [["La", "4a", 0, 0, 0], ["La", "4a", 0, 0, 0.4963], ["Ni", "4a", 0, 0, 0.6797], ["Ga", "4a", 0, 0, 0.1813], ["Ga", "4a", 0, 0, 0.3031], ["Ga", "4a", 0, 0, 0.793], ["Ga", "16c", 0.2317, 0.2582, 0.8723]], "relaxed_in": "r²SCAN", "starting_structure": "a guess, made by putting other elements into another crystal's structure, and relaxing or resizing it with learned potentials"}, "ground_state": {"method": "r²SCAN", "program": "our DFT code", "energy_above_hull_meV_per_atom": 0, "magnetic_order": "none"}, "notes_on_the_results": {"notes": ["Within 1.5 eV of the Fermi level the density of states, per eV and atom and averaged over about 0.1 eV, is highest (0.81) at the lower end of that range. Within 1.5 eV of the Fermi level it is lowest (0.24) at +0.05 eV.", "The remaining notes are on the crystal's structure and ground state.", "Learned potentials relaxed some other structures of this formula and put them higher, and DFT didn't calculate them, so one may still be lower."]}, "run_times": {"this_property": ["Our DFT code, r²SCAN single point with density of states (20 atoms, 6×6×6 k-mesh, 11×11×11 k-mesh for the density of states): 1.8 min on 16 vCPUs (AMD EPYC)."]}}